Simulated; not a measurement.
{"series": "The cleavage of zinc-blende BeSe", "what_changes": "the plane", "about": "These values are gathered from the members' own records, and the series may have further members that aren't given here. A pair of members is compared in the methods that have both. The methods disagree on it if two put it in opposite orders, each by more than any stated margin, and it's otherwise too close to tell if one is within that margin. Signs are counted likewise. A percentage is null where the mean size is within the margin. Agreement between methods doesn't show that they're right.", "quantities": [{"quantity": "the lowest relaxed work of separation, in J/m²", "methods_and_checks": ["The work of separation is the energy to part the crystal at a cut, per unit area, and so is the sum of the two new faces' energies. The rigid one moves the two sides apart with no atom relaxed, and the traction is its slope with the opening. r²SCAN relaxed a member in VASP 6.6.1 (a patched build), and any other functional is a single point on its structures, strained to its own lattice but for HSE06 and r²SCAN+rVV10. On the cases calculated so far, the main method missed its check against published measurements, most of them taken from abstracts or at second hand: Griffith's toughness was off by 31% (0.18 MPa√m) at the median of 37 measured planes of brittle crystals, and too low in 25, and the order was right in 92% of the pairs whose measurements differ by over 30%. The plane of lowest toughness was one that is seen to cleave most readily in 36 of 47 crystals."], "members": [{"member": "(1 1 1)", "note": "The narrow slab relaxed without the dipole correction, though its faces' levels differ by 4.2 eV. With it its ions would move a little, and those levels with them. The cut's two faces differ, and charge or a field can pass between them through so thin a slab. The work may then depend on its thickness. The rigid cut has no gap, as is usual for a polar cut, whose work may be much lower with a stepped cut in a larger cell than was searched.", "r2SCAN": 1.594, "PBEsol": 1.647, "r2SCAN+rVV10": 1.875, "HSE06": 1.566}, {"member": "(1 0 0)", "note": "The narrow slab relaxed without the dipole correction, though its faces' levels differ by 2.5 eV. With it its ions would move a little, and those levels with them. The cut's two faces differ, and charge or a field can pass between them through so thin a slab. The work may then depend on its thickness. The rigid cut has no gap, as is usual for a polar cut, whose work may be much lower with a stepped cut in a larger cell than was searched.", "r2SCAN": 1.882, "PBEsol": 2.02, "r2SCAN+rVV10": 2.17, "HSE06": 1.856}, {"member": "(1 1 0)", "r2SCAN": 1.123, "PBEsol": 1.252, "r2SCAN+rVV10": 1.417, "HSE06": 1.079}], "agreement": {"margin": 0.03, "all methods": {"on_each_member's_sign": {"agree": 3, "disagree": 0}, "on_each_pair's_order": {"agree": 3, "disagree": 0}}, "PBEsol against r2SCAN": {"on_each_member's_sign": {"agree": 3, "disagree": 0}, "on_each_pair's_order": {"agree": 3, "disagree": 0}, "mean_difference": 0.107, "mean_absolute_difference_as_percent_of_the_mean_size": 7.0, "mean_absolute_difference_in_changes_between_members_as_percent_of_their_mean_size": 11.2}, "r2SCAN+rVV10 against r2SCAN": {"on_each_member's_sign": {"agree": 3, "disagree": 0}, "on_each_pair's_order": {"agree": 3, "disagree": 0}, "mean_difference": 0.288, "mean_absolute_difference_as_percent_of_the_mean_size": 18.8, "mean_absolute_difference_in_changes_between_members_as_percent_of_their_mean_size": 1.7}, "HSE06 against r2SCAN": {"on_each_member's_sign": {"agree": 3, "disagree": 0}, "on_each_pair's_order": {"agree": 3, "disagree": 0}, "mean_difference": -0.0327, "mean_absolute_difference_as_percent_of_the_mean_size": 2.1, "mean_absolute_difference_in_changes_between_members_as_percent_of_their_mean_size": 2.4}}}, {"quantity": "the rigid work of separation, in J/m²", "methods_and_checks": ["The work of separation is the energy to part the crystal at a cut, per unit area, and so is the sum of the two new faces' energies. The rigid one moves the two sides apart with no atom relaxed, and the traction is its slope with the opening. r²SCAN relaxed a member in VASP 6.6.1 (a patched build), and any other functional is a single point on its structures, strained to its own lattice but for HSE06 and r²SCAN+rVV10. On the cases calculated so far, the main method missed its check against published measurements, most of them taken from abstracts or at second hand: Griffith's toughness was off by 31% (0.18 MPa√m) at the median of 37 measured planes of brittle crystals, and too low in 25, and the order was right in 92% of the pairs whose measurements differ by over 30%. The plane of lowest toughness was one that is seen to cleave most readily in 36 of 47 crystals."], "members": [{"member": "(1 1 1)", "note": "The narrow slab relaxed without the dipole correction, though its faces' levels differ by 4.2 eV. With it its ions would move a little, and those levels with them. The cut's two faces differ, and charge or a field can pass between them through so thin a slab. The work may then depend on its thickness. The rigid cut has no gap, as is usual for a polar cut, whose work may be much lower with a stepped cut in a larger cell than was searched.", "r2SCAN": 3.75, "PBEsol": 3.63, "r2SCAN+rVV10": 4.0}, {"member": "(1 0 0)", "note": "The narrow slab relaxed without the dipole correction, though its faces' levels differ by 2.5 eV. With it its ions would move a little, and those levels with them. The cut's two faces differ, and charge or a field can pass between them through so thin a slab. The work may then depend on its thickness. The rigid cut has no gap, as is usual for a polar cut, whose work may be much lower with a stepped cut in a larger cell than was searched.", "r2SCAN": 5.15, "PBEsol": 5.08, "r2SCAN+rVV10": 5.4}, {"member": "(1 1 0)", "r2SCAN": 2.12, "PBEsol": 2.19, "r2SCAN+rVV10": 2.4}], "agreement": {"margin": 0.03, "all methods": {"on_each_member's_sign": {"agree": 3, "disagree": 0}, "on_each_pair's_order": {"agree": 3, "disagree": 0}}, "PBEsol against r2SCAN": {"on_each_member's_sign": {"agree": 3, "disagree": 0}, "on_each_pair's_order": {"agree": 3, "disagree": 0}, "mean_difference": -0.04, "mean_absolute_difference_as_percent_of_the_mean_size": 2.4, "mean_absolute_difference_in_changes_between_members_as_percent_of_their_mean_size": 6.3}, "r2SCAN+rVV10 against r2SCAN": {"on_each_member's_sign": {"agree": 3, "disagree": 0}, "on_each_pair's_order": {"agree": 3, "disagree": 0}, "mean_difference": 0.26, "mean_absolute_difference_as_percent_of_the_mean_size": 7.1, "mean_absolute_difference_in_changes_between_members_as_percent_of_their_mean_size": 1.0}}}, {"quantity": "the peak of the rigid traction, in GPa", "methods_and_checks": ["The work of separation is the energy to part the crystal at a cut, per unit area, and so is the sum of the two new faces' energies. The rigid one moves the two sides apart with no atom relaxed, and the traction is its slope with the opening. r²SCAN relaxed a member in VASP 6.6.1 (a patched build), and any other functional is a single point on its structures, strained to its own lattice but for HSE06 and r²SCAN+rVV10. On the cases calculated so far, the main method missed its check against published measurements, most of them taken from abstracts or at second hand: Griffith's toughness was off by 31% (0.18 MPa√m) at the median of 37 measured planes of brittle crystals, and too low in 25, and the order was right in 92% of the pairs whose measurements differ by over 30%. The plane of lowest toughness was one that is seen to cleave most readily in 36 of 47 crystals."], "members": [{"member": "(1 1 1)", "note": "The narrow slab relaxed without the dipole correction, though its faces' levels differ by 4.2 eV. With it its ions would move a little, and those levels with them. The cut's two faces differ, and charge or a field can pass between them through so thin a slab. The work may then depend on its thickness. The rigid cut has no gap, as is usual for a polar cut, whose work may be much lower with a stepped cut in a larger cell than was searched.", "r2SCAN": 18.8, "PBEsol": 18.8, "r2SCAN+rVV10": 19.4}, {"member": "(1 0 0)", "note": "The narrow slab relaxed without the dipole correction, though its faces' levels differ by 2.5 eV. With it its ions would move a little, and those levels with them. The cut's two faces differ, and charge or a field can pass between them through so thin a slab. The work may then depend on its thickness. The rigid cut has no gap, as is usual for a polar cut, whose work may be much lower with a stepped cut in a larger cell than was searched.", "r2SCAN": 33.2, "PBEsol": 32.0, "r2SCAN+rVV10": 33.6}, {"member": "(1 1 0)", "r2SCAN": 15.5, "PBEsol": 16.2, "r2SCAN+rVV10": 16.1}], "agreement": {"margin": 0.3, "all methods": {"on_each_member's_sign": {"agree": 3, "disagree": 0}, "on_each_pair's_order": {"agree": 3, "disagree": 0}}, "PBEsol against r2SCAN": {"on_each_member's_sign": {"agree": 3, "disagree": 0}, "on_each_pair's_order": {"agree": 3, "disagree": 0}, "mean_difference": -0.167, "mean_absolute_difference_as_percent_of_the_mean_size": 2.8, "mean_absolute_difference_in_changes_between_members_as_percent_of_their_mean_size": 10.7}, "r2SCAN+rVV10 against r2SCAN": {"on_each_member's_sign": {"agree": 3, "disagree": 0}, "on_each_pair's_order": {"agree": 3, "disagree": 0}, "mean_difference": 0.533, "mean_absolute_difference_as_percent_of_the_mean_size": 2.4, "mean_absolute_difference_in_changes_between_members_as_percent_of_their_mean_size": 1.1}}}, {"quantity": "Griffith's toughness at its least, in MPa√m", "methods_and_checks": ["The work of separation is the energy to part the crystal at a cut, per unit area, and so is the sum of the two new faces' energies. The rigid one moves the two sides apart with no atom relaxed, and the traction is its slope with the opening. r²SCAN relaxed a member in VASP 6.6.1 (a patched build), and any other functional is a single point on its structures, strained to its own lattice but for HSE06 and r²SCAN+rVV10. On the cases calculated so far, the main method missed its check against published measurements, most of them taken from abstracts or at second hand: Griffith's toughness was off by 31% (0.18 MPa√m) at the median of 37 measured planes of brittle crystals, and too low in 25, and the order was right in 92% of the pairs whose measurements differ by over 30%. The plane of lowest toughness was one that is seen to cleave most readily in 36 of 47 crystals."], "members": [{"member": "(1 1 1)", "note": "The narrow slab relaxed without the dipole correction, though its faces' levels differ by 4.2 eV. With it its ions would move a little, and those levels with them. The cut's two faces differ, and charge or a field can pass between them through so thin a slab. The work may then depend on its thickness. The rigid cut has no gap, as is usual for a polar cut, whose work may be much lower with a stepped cut in a larger cell than was searched.", "r2SCAN": 0.484}, {"member": "(1 0 0)", "note": "The narrow slab relaxed without the dipole correction, though its faces' levels differ by 2.5 eV. With it its ions would move a little, and those levels with them. The cut's two faces differ, and charge or a field can pass between them through so thin a slab. The work may then depend on its thickness. The rigid cut has no gap, as is usual for a polar cut, whose work may be much lower with a stepped cut in a larger cell than was searched.", "r2SCAN": 0.5}, {"member": "(1 1 0)", "r2SCAN": 0.389}]}]}